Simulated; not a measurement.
{"series": "On HfF₄(100), one Hf atom takes one CO after another", "what_changes": "their number", "about": "These values are gathered from the members' own records, and the series may have further members that aren't given here. A pair of members is compared in the methods that have both. The methods disagree on it if two put it in opposite orders, each by more than any stated margin, and it's otherwise too close to tell if one is within that margin. Signs are counted likewise. A percentage is null where the mean size is within the margin. Agreement between methods doesn't show that they're right.", "quantities": [{"quantity": "the energy to take up the last ligand, in eV", "methods_and_checks": ["A model of a step in thermal atomic layer etching. Materials and reagents are varied systematically, so this pair needn't be a known or workable etch. Each value is the energy of its equation's right side less the left, so a large positive one is a very unfavourable step. What isn't in square brackets is a gas. Each gas is the one written molecule, though some would condense or form dimers, as those of Al and Ga do strongly. Plane-wave PAW DFT, with no zero-point terms. Learned potentials proposed the structures, r²SCAN+rVV10 converged them, and any other method is a single point on those. RPBE has no dispersion term, so can put a state that dispersion binds, as it does a large adsorbed molecule, far too high. This sort of step hasn't been checked against measurements on surfaces. With two or more ligands on the atom, one search alone can miss a far lower form. "], "members": [{"member": "1", "note": "[surface] + CO → [Hf with 1 CO].", "r²SCAN+rVV10": -0.56, "HSE06-D3(BJ)": -0.46, "rev-vdW-DF2": -0.4, "RPBE": 0.09, "ωB97M-V": -0.49}, {"member": "2", "note": "[Hf with 1 CO] + CO → [Hf with 2 CO].", "r²SCAN+rVV10": -0.39, "HSE06-D3(BJ)": -0.24, "rev-vdW-DF2": -0.24, "RPBE": 0.36, "ωB97M-V": -0.32}], "agreement": {"margin": 0.03, "all methods but RPBE": {"on_each_member's_sign": {"agree": 2, "disagree": 0}, "on_each_pair's_order": {"agree": 1, "disagree": 0}}, "all methods": {"on_each_member's_sign": {"agree": 0, "disagree": 2}, "on_each_pair's_order": {"agree": 1, "disagree": 0}}, "HSE06-D3(BJ) against r²SCAN+rVV10": {"on_each_member's_sign": {"agree": 2, "disagree": 0}, "on_each_pair's_order": {"agree": 1, "disagree": 0}, "mean_difference": 0.125, "mean_absolute_difference_as_percent_of_the_mean_size": 26.3, "mean_absolute_difference_in_changes_between_members_as_percent_of_their_mean_size": 29.4}, "rev-vdW-DF2 against r²SCAN+rVV10": {"on_each_member's_sign": {"agree": 2, "disagree": 0}, "on_each_pair's_order": {"agree": 1, "disagree": 0}, "mean_difference": 0.155, "mean_absolute_difference_as_percent_of_the_mean_size": 32.6, "mean_absolute_difference_in_changes_between_members_as_percent_of_their_mean_size": 5.9}, "ωB97M-V against r²SCAN+rVV10": {"on_each_member's_sign": {"agree": 2, "disagree": 0}, "on_each_pair's_order": {"agree": 1, "disagree": 0}, "mean_difference": 0.07, "mean_absolute_difference_as_percent_of_the_mean_size": 14.7, "mean_absolute_difference_in_changes_between_members_as_percent_of_their_mean_size": 0.0}, "RPBE against r²SCAN+rVV10": {"on_each_member's_sign": {"agree": 0, "disagree": 2}, "on_each_pair's_order": {"agree": 1, "disagree": 0}, "mean_difference": 0.7, "mean_absolute_difference_as_percent_of_the_mean_size": 147.4, "mean_absolute_difference_in_changes_between_members_as_percent_of_their_mean_size": 58.8}}}, {"quantity": "the energy for the atom to leave with its ligands, in eV", "methods_and_checks": ["A model of a step in thermal atomic layer etching. Materials and reagents are varied systematically, so this pair needn't be a known or workable etch. Each value is the energy of its equation's right side less the left, so a large positive one is a very unfavourable step. What isn't in square brackets is a gas. Each gas is the one written molecule, though some would condense or form dimers, as those of Al and Ga do strongly. Plane-wave PAW DFT, with no zero-point terms. Learned potentials proposed the structures, r²SCAN+rVV10 converged them, and any other method is a single point on those. RPBE has no dispersion term, so can put a state that dispersion binds, as it does a large adsorbed molecule, far too high. This sort of step hasn't been checked against measurements on surfaces. With two or more ligands on the atom, one search alone can miss a far lower form. "], "members": [{"member": "1", "note": "[Hf with 1 CO] → [vacancy] + HfF₄(CO).", "r²SCAN+rVV10": 3.84, "HSE06-D3(BJ)": 3.38, "rev-vdW-DF2": 2.81, "RPBE": 0.6, "ωB97M-V": 3.86}, {"member": "2", "note": "[Hf with 2 CO] → [vacancy] + HfF₄(CO)₂.", "r²SCAN+rVV10": 3.94, "HSE06-D3(BJ)": 3.37, "rev-vdW-DF2": 2.84, "RPBE": 0.2, "ωB97M-V": 3.93}], "agreement": {"margin": 0.03, "all methods but RPBE": {"on_each_member's_sign": {"agree": 2, "disagree": 0}, "on_each_pair's_order": {"agree": 0, "disagree": 0, "too_close_to_tell": 1}}, "all methods": {"on_each_member's_sign": {"agree": 2, "disagree": 0}, "on_each_pair's_order": {"agree": 0, "disagree": 1}}, "HSE06-D3(BJ) against r²SCAN+rVV10": {"on_each_member's_sign": {"agree": 2, "disagree": 0}, "on_each_pair's_order": {"agree": 0, "disagree": 0, "too_close_to_tell": 1}, "mean_difference": -0.515, "mean_absolute_difference_as_percent_of_the_mean_size": 13.2, "mean_absolute_difference_in_changes_between_members_as_percent_of_their_mean_size": 110.0}, "rev-vdW-DF2 against r²SCAN+rVV10": {"on_each_member's_sign": {"agree": 2, "disagree": 0}, "on_each_pair's_order": {"agree": 0, "disagree": 0, "too_close_to_tell": 1}, "mean_difference": -1.06, "mean_absolute_difference_as_percent_of_the_mean_size": 27.4, "mean_absolute_difference_in_changes_between_members_as_percent_of_their_mean_size": 70.0}, "ωB97M-V against r²SCAN+rVV10": {"on_each_member's_sign": {"agree": 2, "disagree": 0}, "on_each_pair's_order": {"agree": 1, "disagree": 0}, "mean_difference": 0.005, "mean_absolute_difference_as_percent_of_the_mean_size": 0.4, "mean_absolute_difference_in_changes_between_members_as_percent_of_their_mean_size": 30.0}, "RPBE against r²SCAN+rVV10": {"on_each_member's_sign": {"agree": 2, "disagree": 0}, "on_each_pair's_order": {"agree": 0, "disagree": 1}, "mean_difference": -3.49, "mean_absolute_difference_as_percent_of_the_mean_size": 89.7, "mean_absolute_difference_in_changes_between_members_as_percent_of_their_mean_size": 500.0}}}, {"quantity": "the energy of the whole removal from this site, in eV", "methods_and_checks": ["A model of a step in thermal atomic layer etching. Materials and reagents are varied systematically, so this pair needn't be a known or workable etch. Each value is the energy of its equation's right side less the left, so a large positive one is a very unfavourable step. What isn't in square brackets is a gas. Each gas is the one written molecule, though some would condense or form dimers, as those of Al and Ga do strongly. Plane-wave PAW DFT, with no zero-point terms. Learned potentials proposed the structures, r²SCAN+rVV10 converged them, and any other method is a single point on those. RPBE has no dispersion term, so can put a state that dispersion binds, as it does a large adsorbed molecule, far too high. This sort of step hasn't been checked against measurements on surfaces. With two or more ligands on the atom, one search alone can miss a far lower form. "], "members": [{"member": "1", "note": "[surface] + CO → [vacancy] + HfF₄(CO).", "r²SCAN+rVV10": 3.28, "HSE06-D3(BJ)": 2.92, "rev-vdW-DF2": 2.41, "RPBE": 0.69, "ωB97M-V": 3.37}, {"member": "2", "note": "[surface] + 2 CO → [vacancy] + HfF₄(CO)₂.", "r²SCAN+rVV10": 2.99, "HSE06-D3(BJ)": 2.68, "rev-vdW-DF2": 2.19, "RPBE": 0.65, "ωB97M-V": 3.12}], "agreement": {"margin": 0.03, "all methods but RPBE": {"on_each_member's_sign": {"agree": 2, "disagree": 0}, "on_each_pair's_order": {"agree": 1, "disagree": 0}}, "all methods": {"on_each_member's_sign": {"agree": 2, "disagree": 0}, "on_each_pair's_order": {"agree": 1, "disagree": 0}}, "HSE06-D3(BJ) against r²SCAN+rVV10": {"on_each_member's_sign": {"agree": 2, "disagree": 0}, "on_each_pair's_order": {"agree": 1, "disagree": 0}, "mean_difference": -0.335, "mean_absolute_difference_as_percent_of_the_mean_size": 10.7, "mean_absolute_difference_in_changes_between_members_as_percent_of_their_mean_size": 17.2}, "rev-vdW-DF2 against r²SCAN+rVV10": {"on_each_member's_sign": {"agree": 2, "disagree": 0}, "on_each_pair's_order": {"agree": 1, "disagree": 0}, "mean_difference": -0.835, "mean_absolute_difference_as_percent_of_the_mean_size": 26.6, "mean_absolute_difference_in_changes_between_members_as_percent_of_their_mean_size": 24.1}, "ωB97M-V against r²SCAN+rVV10": {"on_each_member's_sign": {"agree": 2, "disagree": 0}, "on_each_pair's_order": {"agree": 1, "disagree": 0}, "mean_difference": 0.11, "mean_absolute_difference_as_percent_of_the_mean_size": 3.5, "mean_absolute_difference_in_changes_between_members_as_percent_of_their_mean_size": 13.8}, "RPBE against r²SCAN+rVV10": {"on_each_member's_sign": {"agree": 2, "disagree": 0}, "on_each_pair's_order": {"agree": 1, "disagree": 0}, "mean_difference": -2.46, "mean_absolute_difference_as_percent_of_the_mean_size": 78.6, "mean_absolute_difference_in_changes_between_members_as_percent_of_their_mean_size": 86.2}}}, {"quantity": "the energy of the whole removal from the bulk crystal, in eV", "methods_and_checks": ["A model of a step in thermal atomic layer etching. Materials and reagents are varied systematically, so this pair needn't be a known or workable etch. Each value is the energy of its equation's right side less the left, so a large positive one is a very unfavourable step. What isn't in square brackets is a gas. Each gas is the one written molecule, though some would condense or form dimers, as those of Al and Ga do strongly. Plane-wave PAW DFT, with no zero-point terms. Learned potentials proposed the structures, r²SCAN+rVV10 converged them, and any other method is a single point on those. RPBE has no dispersion term, so can put a state that dispersion binds, as it does a large adsorbed molecule, far too high. This sort of step hasn't been checked against measurements on surfaces. With two or more ligands on the atom, one search alone can miss a far lower form. "], "members": [{"member": "1", "note": "[Hf's share of the crystal] + CO → HfF₄(CO).", "r²SCAN+rVV10": 2.36, "HSE06-D3(BJ)": 2.07, "rev-vdW-DF2": 1.69, "RPBE": 0.37, "ωB97M-V": 2.46}, {"member": "2", "note": "[Hf's share of the crystal] + 2 CO → HfF₄(CO)₂.", "r²SCAN+rVV10": 2.07, "HSE06-D3(BJ)": 1.83, "rev-vdW-DF2": 1.48, "RPBE": 0.33, "ωB97M-V": 2.21}], "agreement": {"margin": 0.03, "all methods but RPBE": {"on_each_member's_sign": {"agree": 2, "disagree": 0}, "on_each_pair's_order": {"agree": 1, "disagree": 0}}, "all methods": {"on_each_member's_sign": {"agree": 2, "disagree": 0}, "on_each_pair's_order": {"agree": 1, "disagree": 0}}, "HSE06-D3(BJ) against r²SCAN+rVV10": {"on_each_member's_sign": {"agree": 2, "disagree": 0}, "on_each_pair's_order": {"agree": 1, "disagree": 0}, "mean_difference": -0.265, "mean_absolute_difference_as_percent_of_the_mean_size": 12.0, "mean_absolute_difference_in_changes_between_members_as_percent_of_their_mean_size": 17.2}, "rev-vdW-DF2 against r²SCAN+rVV10": {"on_each_member's_sign": {"agree": 2, "disagree": 0}, "on_each_pair's_order": {"agree": 1, "disagree": 0}, "mean_difference": -0.63, "mean_absolute_difference_as_percent_of_the_mean_size": 28.4, "mean_absolute_difference_in_changes_between_members_as_percent_of_their_mean_size": 27.6}, "ωB97M-V against r²SCAN+rVV10": {"on_each_member's_sign": {"agree": 2, "disagree": 0}, "on_each_pair's_order": {"agree": 1, "disagree": 0}, "mean_difference": 0.12, "mean_absolute_difference_as_percent_of_the_mean_size": 5.4, "mean_absolute_difference_in_changes_between_members_as_percent_of_their_mean_size": 13.8}, "RPBE against r²SCAN+rVV10": {"on_each_member's_sign": {"agree": 2, "disagree": 0}, "on_each_pair's_order": {"agree": 1, "disagree": 0}, "mean_difference": -1.86, "mean_absolute_difference_as_percent_of_the_mean_size": 84.2, "mean_absolute_difference_in_changes_between_members_as_percent_of_their_mean_size": 86.2}}}]}